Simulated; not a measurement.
{"what": "One Kr atom of 25 eV hits bare TiN(100), along the normal, as an ion from a plasma would", "aimed_at": "a point 0.1 Å from the highest Ti atom", "series": "Other records change one of the energy, the projectile, the angle, the aim and the surface.", "method": "Born–Oppenheimer dynamics on r²SCAN forces from plane-wave PAW DFT in VASP, at a cutoff of 400 eV, with the PAW files Ti_sv_GW, N_GW_new and Kr_GW, the Γ point, Gaussian smearing of 0.2 eV and no dipole correction. Our script moved the atoms by velocity Verlet, with a varying time step. The slab was relaxed in r²SCAN, to forces of 0.03 eV/Å, and starts at rest, with no thermal or zero-point motion. The Kr arrives as a neutral atom with 25 eV far from the surface, and stands for an ion that has been neutralised on its way in. The atoms at the slab's back are on weak springs, with friction and a mass of at least 16 daltons, so that they take up the shock as a deep solid would. Atoms over 5.3 Å to the side of the first contact have a weaker friction, which takes up what would have spread sideways, unless the projectile has touched them or they're off their sites. Spin-polarised states are tried as atoms come loose, but only for H and for those with two or more unpaired electrons when free, and not always for fast ones, which can be taken out from 1 Å beyond a bond's length. If a trial's state is lower, and the atom or group that gains the moment is loose, that gets the difference back as motion, having been pulled back by too high a state. Otherwise the difference is lost. Whatever comes clear of the slab is taken out of the cell, and its energy is corrected for the rest of its way by calculating it and the slab apart. The run ends 60 fs after the last atom had 1 eV or was on its way out, or at a limit of time or steps. It goes on for up to 510 fs after the hardest collision while a halogen, or a projectile heavier than He, is driven in and most of the energy is potential, since it may then rebound. If a bond has changed, an atom other than H is over 2 Å from its place, or the slab has gained or lost an atom, it's then relaxed with its back held, which is a sudden quench.", "surface": "The slab was cut from the bulk crystal, with 4 atomic layers. The lowest 2 are held at the bulk's places. For this impact it was repeated sideways, to 2.5 times the area and thickened by 2.1 Å of its crystal. The cell is Ti₁₀₀N₁₀₀, over 178 Å², and 8.5 Å thick. Here only 40 atoms count as its back, and the rest are free.", "known_errors": "This is one trajectory, and no yield or mean. The first collision changes smoothly with the aim and the energy, but what leaves and what damage stays can change wholly with a shift of a few tenths of an Å, as a real surface's vibrations would bring. The surface is undamaged, where one under a plasma is soon disordered. The electrons stay in their ground state, so an ion's neutralisation energy and any heating of the electrons are left out. The usual cells' sizes and frictions were tested with the learned potential NEP89 and a ZBL repulsion, on 780 impacts of Ar at 25 to 75 eV on 13 surfaces, against cells of about 800 to 1,500 atoms, which for the amorphous ones were wider but no deeper. The projectile's fate was the same in 97%, and the energy that it kept differed by a mean 0.4% of the impact's. Where either cell lost an atom off its top, both lost as many in about 70%. The counts of broken bonds differed by 28% of their mean. This sort of impact hasn't been checked against measurements.", "depths": "Depths count down from the host's top, which is the highest atom of its own elements in the slab at rest, outside any loose molecule, and are negative above that. Bonds are judged by distance.", "first_atoms_near_the_line_of_flight_in_r²SCAN": [{"atom": "Ti", "depth_Å": 0.18, "off_the_line_by_Å": 0.1, "bonded_to": "5 N", "its_shortest_bond_Å": 1.99, "Bader_charge_e": 1.83}, {"atom": "N", "depth_Å": 2.16, "off_the_line_by_Å": 0.1, "bonded_to": "6 Ti", "its_shortest_bond_Å": 1.99, "Bader_charge_e": -1.83}, {"atom": "Ti", "depth_Å": 4.26, "off_the_line_by_Å": 0.1, "bonded_to": "6 N", "its_shortest_bond_Å": 2.1, "Bader_charge_e": 1.81}, {"atom": "N", "depth_Å": 6.42, "off_the_line_by_Å": 0.1, "bonded_to": "6 Ti", "its_shortest_bond_Å": 2.03, "Bader_charge_e": -1.8}], "outcome_in_r²SCAN": "The Kr is reflected, and keeps 5.89 eV (23.6% of its energy). Nothing else leaves within 399 fs. No bond is left broken or new.", "the_trajectory_in_r²SCAN": {"fs": 399, "steps": 170, "the_projectile's_greatest_depth_Å": -1.07, "its_closest_approaches_Å": {"N": 2.45, "Ti": 1.72}, "what_came_clear": [{"what": "Kr", "through": "the top", "clear_after_fs": 205, "kinetic_energy_far_away_eV": 5.89, "degrees_from_the_normal": 5, "turned_by_degrees": 175, "cost_of_the_rest_of_its_way_when_taken_out_eV": 0.02}], "greatest_kinetic_energy_of_one_of_the_slab's_atoms_eV": {"Ti": {"in_the_trajectory": 10.76, "from_a_head-on_collision_of_two_free_atoms": 23.14}, "N": {"in_the_trajectory": 2.51, "from_a_head-on_collision_of_two_free_atoms": 12.27}}, "where_the_energy_is_at_the_end_eV": {"the_motion_of_all_that_left": 5.89, "the_motion_of_all_that_stayed": 3.95, "potential_energy": 4.43, "taken_up_by_friction": 10.63, "lost_by_the_total's_error": 0.1}, "some_steps": {"columns": ["fs", "the projectile's depth, Å", "its kinetic energy, eV", "its nearest atom, Å", "the slab's kinetic energy, eV", "the potential energy, eV"], "rows": [[1.3, -4.2, 25.03, "Ti 4.38", 0.0, -0.04], [9.8, -3.55, 25.03, "Ti 3.73", 0.0, -0.07], [18.4, -2.9, 25.0, "Ti 3.08", 0.0, -0.04], [27.0, -2.25, 24.25, "Ti 2.43", 0.01, 0.7], [36.1, -1.61, 16.78, "Ti 1.84", 0.79, 7.37], [40.5, -1.37, 8.74, "Ti 1.72", 4.38, 11.93], [77.2, -1.14, 0.32, "Ti 2.57", 7.18, 17.48], [110.7, -1.73, 3.33, "Ti 2.33", 9.41, 10.4], [131.1, -2.39, 5.57, "Ti 2.55", 7.33, 9.53], [148.0, -3.0, 5.91, "Ti 3.07", 8.87, 6.88], [185.3, -4.38, 5.93, "Ti 4.10", 6.15, 8.3], [202.2, -5.0, 5.91, "Ti 4.66", 6.02, 7.88], [242.8, null, null, null, 5.16, 7.81], [367.8, null, null, null, 3.78, 5.18]]}}, "the_hardest_collision": {"about": "The step with the greatest force on the projectile, before anything had left. Its potential energy counts from the slab at rest and the projectile far away, and is a single point in each method on r²SCAN's structures. ", "fs": 40.5, "depth_Å": -1.37, "nearest_atom": "Ti", "distance_Å": 1.72, "r²SCAN_force_eV_per_Å": 39.9, "the_projectile's_kinetic_energy_eV": 8.74, "potential_energy_eV": {"r²SCAN": 11.93, "r²SCAN+rVV10": 11.69, "PBEsol": 11.13, "RPBE": 12.53}, "the_methods'_spread": "1.40 eV, which is 6% of the impact's energy"}, "starting_structure": {"about": "36 atoms at and beneath the first contact, relaxed in r²SCAN. All places are in Cartesian Å, with x and y from the aim, and z from the host's top. The line of flight crosses x = y = 0 at z = -0.18.", "cell": [[12.673, 4.224, 0.0], [-4.224, 12.673, 0.0], [0.0, 0.0, 22.5]], "atoms": ["N 2.02 -0.03 0.00", "N -0.09 2.08 0.00", "N -0.09 -2.15 0.00", "N -2.21 -0.03 0.00", "N 4.13 2.08 0.00", "N 2.02 4.19 0.00", "N 4.13 -2.15 0.00", "N 2.02 -4.26 0.00", "N -2.21 4.19 0.00", "N -4.32 2.08 0.00", "N -2.21 -4.26 0.00", "Ti -0.09 -0.03 -0.18", "Ti 2.02 2.08 -0.18", "Ti 2.02 -2.15 -0.18", "Ti -2.21 2.08 -0.18", "Ti -2.21 -2.15 -0.18", "Ti 4.13 -0.03 -0.18", "Ti -0.09 4.19 -0.18", "Ti -0.09 -4.26 -0.18", "Ti -4.32 -0.03 -0.18", "N -0.09 -0.03 -2.16", "N 2.02 2.08 -2.16", "N 2.02 -2.15 -2.16", "N -2.21 2.08 -2.16", "N -2.21 -2.15 -2.16", "N 4.13 -0.03 -2.16", "N -0.09 4.19 -2.16", "N -0.09 -4.26 -2.16", "Ti 2.02 -0.03 -2.18", "Ti -0.09 2.08 -2.18", "Ti -0.09 -2.15 -2.18", "Ti -2.21 -0.03 -2.18", "Ti -0.09 -0.03 -4.26", "N 2.02 -0.03 -4.28", "N -0.09 2.08 -4.28", "N -0.09 -2.15 -4.28"]}, "run_times": ["r²SCAN relaxation in VASP, 2 runs (200 atoms): 3,911 to 8,617 s each on 32 vCPUs (AMD EPYC).", "single points of a free atom or molecule in VASP, in several spin states (r²SCAN) (1 atoms): 33 s on 16 vCPUs (AMD EPYC).", "a leg of a r²SCAN trajectory in VASP, 6 runs (201 atoms): 10,682 to 12,749 s each on 32 vCPUs (AMD EPYC, Intel Xeon).", "single points in VASP (r²SCAN, r²SCAN+rVV10, PBEsol, RPBE), 2 runs (200 to 201 atoms): 1,334 to 2,329 s each on 32 vCPUs (AMD EPYC).", "single points of a free atom or molecule in VASP, in several spin states (r²SCAN, r²SCAN+rVV10, PBEsol, RPBE) (1 atoms): 46 s on 16 vCPUs (AMD EPYC).", "r²SCAN single point in VASP, with Bader's charges by critic2 (200 atoms): 1,158 s on 32 vCPUs (AMD EPYC)."]}